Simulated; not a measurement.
{"series": "Adsorption of the compounds MF6 on hydroxylated β-Ga₂O₃(010), with 5.8 terminal OH and 5.8 bridging OH per nm²", "what_changes": "the central atom M", "about": "These values are gathered from the members' own records, and the series may have further members that aren't given here. A pair of members is compared in the methods that have both. The methods disagree on it if two put it in opposite orders, each by more than any stated margin, and it's otherwise too close to tell if one is within that margin. Signs are counted likewise. A percentage is null where the mean size is within the margin. Agreement between methods doesn't show that they're right.", "quantities": [{"quantity": "adsorption energy, in eV", "methods_and_checks": ["Plane-wave PAW DFT, with one adsorbate in a periodic slab's cell. A learned potential proposed the poses, r²SCAN+rVV10 relaxed the best, and the other functionals took its lowest structure, which they relaxed again on metals and left as it was elsewhere, so another form may be lower in them. Each value is for the lowest structure found in which the adsorbate stays whole, counted from the clean slab and the free adsorbate, and is negative for binding. A member that reacted in every start, or in effect in its lowest structure, is missing. Reactions weren't searched for and no barrier was calculated, so a member with no remark on a lower product may be only metastable too. Members can also differ in their cell, as each one's coverage shows, and unlike surfaces in their slab's thickness and in how fully they're ended."], "members": [{"member": "SF6", "note": "0.7 per nm²; no bond to the surface; counted from a metastable form of the clean slab; its class is unchecked against measurements", "r²SCAN+rVV10": -0.4, "rev-vdW-DF2": -0.23, "RPBE-D3": -0.23, "HSE06-D3": -0.29, "ωB97M-V": -0.37}, {"member": "MoF6", "note": "0.7 per nm²; Mo bonded to the surface's O at 1.81 Å, with 1 O–H bond of the slab opened, reaching below the outermost atoms; counted from a metastable form of the clean slab; the search also met a lower product of a reaction, at -1.61 eV in r²SCAN+rVV10; its class is unchecked against measurements", "r²SCAN+rVV10": -1.54, "rev-vdW-DF2": -0.83, "RPBE-D3": -0.53, "HSE06-D3": -1.18, "ωB97M-V": -1.48}, {"member": "WF6", "note": "0.7 per nm²; W bonded to the surface's O at 1.86 Å, with 1 O–H bond of the slab opened, reaching below the outermost atoms; counted from a metastable form of the clean slab; the search also met a lower product of a reaction, at -1.77 eV in r²SCAN+rVV10; its class is unchecked against measurements", "r²SCAN+rVV10": -1.42, "rev-vdW-DF2": -0.74, "RPBE-D3": -0.34, "HSE06-D3": -1.12, "ωB97M-V": -1.4}], "agreement": {"margin": 0.05, "all methods": {"on_each_member's_sign": {"agree": 3, "disagree": 0}, "on_each_pair's_order": {"agree": 3, "disagree": 0}}, "rev-vdW-DF2 against r²SCAN+rVV10": {"on_each_member's_sign": {"agree": 3, "disagree": 0}, "on_each_pair's_order": {"agree": 3, "disagree": 0}, "mean_difference": 0.52, "mean_absolute_difference_as_percent_of_the_mean_size": 46.4, "mean_absolute_difference_in_changes_between_members_as_percent_of_their_mean_size": 47.4}, "RPBE-D3 against r²SCAN+rVV10": {"on_each_member's_sign": {"agree": 3, "disagree": 0}, "on_each_pair's_order": {"agree": 3, "disagree": 0}, "mean_difference": 0.753, "mean_absolute_difference_as_percent_of_the_mean_size": 67.3, "mean_absolute_difference_in_changes_between_members_as_percent_of_their_mean_size": 79.8}, "HSE06-D3 against r²SCAN+rVV10": {"on_each_member's_sign": {"agree": 3, "disagree": 0}, "on_each_pair's_order": {"agree": 3, "disagree": 0}, "mean_difference": 0.257, "mean_absolute_difference_as_percent_of_the_mean_size": 22.9, "mean_absolute_difference_in_changes_between_members_as_percent_of_their_mean_size": 21.9}, "ωB97M-V against r²SCAN+rVV10": {"on_each_member's_sign": {"agree": 3, "disagree": 0}, "on_each_pair's_order": {"agree": 3, "disagree": 0}, "mean_difference": 0.0367, "mean_absolute_difference_as_percent_of_the_mean_size": 3.3, "mean_absolute_difference_in_changes_between_members_as_percent_of_their_mean_size": 3.5}}}]}